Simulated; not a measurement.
{"series": "Ordered monolayers: R = octadecyl; bare Co(0001); 3.17 molecules per nm²", "what_changes": "the head", "about": "These values are gathered from the members' own records, and the series may have further members that aren't given here. A pair of members is compared in the methods that have both. The methods disagree on it if two put it in opposite orders, each by more than any stated margin, and it's otherwise too close to tell if one is within that margin. Signs are counted likewise. A percentage is null where the mean size is within the margin. Agreement between methods doesn't show that they're right.", "quantities": [{"quantity": "the energy of the equation, per molecule, in eV", "methods_and_checks": ["Plane-wave PAW DFT in VASP 6.6.1, at 0 K with no vibrations. rev-vdW-DF2 relaxed the structures, and r²SCAN+rVV10, optB88-vdW and BEEF-vdW are single points on those. These calculations missed our marks against measured monolayers, as their changes of work function are off by 69 to 87%, mostly too negative, and their energies are unchecked. A second, harder search of 55 random layers found a packing over 0.1 eV lower for 3 of them, by up to 0.3 eV (16%). It moved their changes of work function, which depend strongly on the packing, by about 0.14 eV (12%) on average, and by up to 1.6 eV."], "members": [{"member": "R–PO(OH)₂ → RPO₃* + H₂", "rev-vdW-DF2": -2.65, "r²SCAN+rVV10": -2.98, "optB88-vdW": -3.37, "BEEF-vdW": -1.65}, {"member": "R–PO(OH)₂ → RPO₃H* + ½ H₂", "rev-vdW-DF2": -3.11, "r²SCAN+rVV10": -3.25, "optB88-vdW": -3.85, "BEEF-vdW": -2.29}, {"member": "R–SO₃H → RSO₃* + ½ H₂", "rev-vdW-DF2": -2.69, "r²SCAN+rVV10": -2.79, "optB88-vdW": -3.42, "BEEF-vdW": -2.11}], "agreement": {"margin": 0.1, "all methods": {"on_each_member's_sign": {"agree": 3, "disagree": 0}, "on_each_pair's_order": {"agree": 2, "disagree": 1}}, "r²SCAN+rVV10 against rev-vdW-DF2": {"on_each_member's_sign": {"agree": 3, "disagree": 0}, "on_each_pair's_order": {"agree": 2, "disagree": 0, "too_close_to_tell": 1}, "mean_difference": -0.19, "mean_absolute_difference_as_percent_of_the_mean_size": 6.7, "mean_absolute_difference_in_changes_between_members_as_percent_of_their_mean_size": 50.0}, "optB88-vdW against rev-vdW-DF2": {"on_each_member's_sign": {"agree": 3, "disagree": 0}, "on_each_pair's_order": {"agree": 2, "disagree": 0, "too_close_to_tell": 1}, "mean_difference": -0.73, "mean_absolute_difference_as_percent_of_the_mean_size": 25.9, "mean_absolute_difference_in_changes_between_members_as_percent_of_their_mean_size": 4.3}, "BEEF-vdW against rev-vdW-DF2": {"on_each_member's_sign": {"agree": 3, "disagree": 0}, "on_each_pair's_order": {"agree": 2, "disagree": 0, "too_close_to_tell": 1}, "mean_difference": 0.8, "mean_absolute_difference_as_percent_of_the_mean_size": 28.4, "mean_absolute_difference_in_changes_between_members_as_percent_of_their_mean_size": 91.3}}}, {"quantity": "the change of work function, in eV", "methods_and_checks": ["Plane-wave PAW DFT in VASP 6.6.1, at 0 K with no vibrations. rev-vdW-DF2 relaxed the structures, and r²SCAN+rVV10, optB88-vdW and BEEF-vdW are single points on those. These calculations missed our marks against measured monolayers, as their changes of work function are off by 69 to 87%, mostly too negative, and their energies are unchecked. A second, harder search of 55 random layers found a packing over 0.1 eV lower for 3 of them, by up to 0.3 eV (16%). It moved their changes of work function, which depend strongly on the packing, by about 0.14 eV (12%) on average, and by up to 1.6 eV."], "members": [{"member": "R–PO(OH)₂ → RPO₃* + H₂", "rev-vdW-DF2": -1.44, "r²SCAN+rVV10": -1.52, "optB88-vdW": -1.37, "BEEF-vdW": -1.25}, {"member": "R–PO(OH)₂ → RPO₃H* + ½ H₂", "rev-vdW-DF2": -1.09, "r²SCAN+rVV10": -1.17, "optB88-vdW": -1.04, "BEEF-vdW": -0.94}, {"member": "R–SO₃H → RSO₃* + ½ H₂", "rev-vdW-DF2": -0.14, "r²SCAN+rVV10": -0.19, "optB88-vdW": -0.09, "BEEF-vdW": 0.03}], "agreement": {"margin": 0.3, "all methods": {"on_each_member's_sign": {"agree": 2, "disagree": 0, "too_close_to_tell": 1}, "on_each_pair's_order": {"agree": 3, "disagree": 0}}, "r²SCAN+rVV10 against rev-vdW-DF2": {"on_each_member's_sign": {"agree": 2, "disagree": 0, "too_close_to_tell": 1}, "on_each_pair's_order": {"agree": 3, "disagree": 0}, "mean_difference": -0.07, "mean_absolute_difference_as_percent_of_the_mean_size": 7.9, "mean_absolute_difference_in_changes_between_members_as_percent_of_their_mean_size": 2.3}, "optB88-vdW against rev-vdW-DF2": {"on_each_member's_sign": {"agree": 2, "disagree": 0, "too_close_to_tell": 1}, "on_each_pair's_order": {"agree": 3, "disagree": 0}, "mean_difference": 0.0567, "mean_absolute_difference_as_percent_of_the_mean_size": 6.4, "mean_absolute_difference_in_changes_between_members_as_percent_of_their_mean_size": 1.5}, "BEEF-vdW against rev-vdW-DF2": {"on_each_member's_sign": {"agree": 2, "disagree": 0, "too_close_to_tell": 1}, "on_each_pair's_order": {"agree": 3, "disagree": 0}, "mean_difference": 0.17, "mean_absolute_difference_as_percent_of_the_mean_size": 19.1, "mean_absolute_difference_in_changes_between_members_as_percent_of_their_mean_size": 3.1}}}]}